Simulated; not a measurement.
{"film": "amorphous In–W oxide (In:W = 5:1)", "defect": "one H in an oxygen vacancy", "series": "Single H atoms in oxygen vacancies in amorphous In–W oxide (In:W = 5:1), from site to site", "method": "Plane-wave PAW DFT in our DFT code, at the one k-point (¼, ¼, ¼) and at the film's own fixed lattice. r²SCAN found the structures, with the middle of a smooth cutoff at 330 eV in the searches and then at 540 eV. HSE06, DD-PBE0 and HISS are single points at those structures, at 510 eV. DD-PBE0 has 1/ε∞ = 0.258 of exact exchange, by the film's calculated ε∞, and HISS is a double range-separated hybrid. An even number of electrons was relaxed without spin, and then tested for a lower magnetic state in r²SCAN, but in the hybrids' single points only at saddles with a narrow gap, and where W has about a fifth or more of r²SCAN's highest filled level. \"HSE06, relaxed\" is no single point, but has each structure converged again in HSE06. At each charge DFT relaxed starting structures about the site, and for a full shell that stayed there a learned potential proposed more. The lowest form at the site was taken, which needn't be the lowest in the cell. Where hops were searched, it then settled, step by step, into any lower minimum that it reaches with its electrons kept, either over less than 0.2 eV or, if that minimum is no hop away, by a way no higher than its lowest hop. Values are for the settled form unless they say otherwise. No search was made for single electrons on one or two W ions, which r²SCAN may not hold. Only forms with the H on metal were searched, and a hydroxyl beside trapped electrons may lie lower, as one did by 1.1 eV in r²SCAN in a cell of amorphous SnO₂. Further electrons count as the defect's if a metal within 4.2 Å of the H has a good share of them, so their trap may be a new bond beside it. Some starts at −1 moved metals, an O or the H by 1 to 3 Å to make room for one, and how fast such a form arises is unknown. The learned potential followed up only the first round of those starts, and only where that gave a new or lower form. A hop moves an O or H by over 1.5 Å to another site, or changes what an H is bonded to. It keeps any trapped electrons at every minimum and saddle on its way, and in r²SCAN has a barrier back of at least 0.15 eV. Its barrier is r²SCAN's highest saddle over the start, with no zero-point energy or correction for images. Where it has several, those within 0.1 eV of that one were tested too, and some lower ones, as where its prefactor is large. Its rate adds the waiting time over any of them that lengthens the wait by a quarter or more in some method. An untested one may still be the slowest. A rate is along that one way, and counts no time in any minimum but the start. A hop's end may fall further. A single hop may be undone, so these aren't the activation energies of diffusion. Climbing-image nudged elastic bands (NEBs) ran towards the likeliest neighbouring minima. A saddle was sought at each hump, and any that converged was relaxed down both sides, until saddles, or NEBs with no hump, joined the two ends, or a few rounds had run. The lowest hops found are given, with each sort of end in turn. Rates are from harmonic transition-state theory with quantum modes and no thermal expansion, times Skodje and Truhlar's tunnelling factor for a parabolic barrier. A prefactor is one saddle's rate divided by exp(−barrier/kT), so it includes the zero-point energy, which the barrier leaves out. Every method's rate has r²SCAN's prefactor, in which any other mode within 15 cm⁻¹ of zero counts as 15. The modes are the whole cell's, at the lower cutoff. Structures and charges are r²SCAN's. A metal counts as bonded to O and to H within 2.65 and 2.45 Å for In and 2.55 and 2.25 Å for W. A bond to O is broken or made if it passes that by 0.15 Å on both sides. Coordinates are in Å from the O, the vacant site, the H or the middle of two H.", "film's_making": "The film is modelled by 6 cubic and periodic cells of 165 atoms, with no surface and no hydrogen of their own. They're fully oxidised (In at +3, W at +6), so no cation dopes them, and they have no carriers. A learned potential cooled each from a melt, at 30 K/ps from 1,900 to 700 K, at no pressure. Its cations began mixed at random, and cells so small can't show whether they would separate. r²SCAN relaxed the cells to zero pressure, though a cube keeps a shear stress, mostly of 1 to 2 GPa, and aged them: it put a vacancy (neutral, and +2) or a proton at each O, or a hydride beside each metal atom, relaxed, undid that and relaxed again, and kept forms that were over 0.04 eV lower with no O–O or metal–metal bond. A wider search can still find lower ones. A sputtered or ALD film isn't made so, and its structure may differ.", "known_errors": "A random sample of defects was repeated, across some tens of amorphous oxides of In or Sn with various other cations. At the same structures, 55 r²SCAN barriers differed in VASP by 0.04 eV (root mean square; 5% of their mean). Against the RPA at the same structures, 227 barriers differed by 14% of their mean in r²SCAN, 8% in HSE06, 7% in DD-PBE0 and 18% in HISS (root mean squares). On average r²SCAN's were 7% lower, and HISS's 7% higher. The following tests are of the same methods in amorphous In–Ga–Zn oxides, and not in this film. At 34 sites r²SCAN's search was repeated with twice the effort and another seed. Of their 50 lowest barriers, 37 stayed within 0.05 eV. The rest moved by a median of 24%, and three several-fold, mostly as the defect began in another form. At the full cutoff and with opposite finite differences, 12 hops' r²SCAN prefactors moved by 0.08 of a decade (root mean square; 20%), but the harmonic approximation itself wasn't tested. Converged again in cells eight times as large, in r²SCAN at the lower cutoff, 61 barriers moved by 0.10 eV (root mean square; 12% of their mean), and most where the defect rearranges the film widely. Nine more had saddles whose filled level lay over r²SCAN's conduction edge or within 0.3 eV of it, and at least four of those ionised. Even with their electrons kept at the defect, the nine fell by 25% on average (17% in HSE06 at those structures), and two by over 75%.", "lab_check": "Nothing that this method gives for defects in this film has been checked against measurements. Against six measured amorphous oxides with Sn or Mg, HSE06's gaps were on average 31% too narrow, and HISS's and DD-PBE0's 12 and 15% off (root mean squares). What follows is of the same method in oxides of In, Ga and Zn alone. We found no measured barrier or rate that is known to be this defect's, so these values are unchecked. Models of films' anneals and transistors' drift that were built on like calculations have missed their tests against measurements.", "cell": {"atoms": "In50 W10 O105", "side_Å": 13.16, "film's_density_g/cm³": 6.73}, "site": "cell 4, site 111 (In2W), an O that was chosen at random, apart from its cell's others, but its defect then led to a lower form of the cell, in which it needn't be a typical one", "charges": [{"charge": "+1", "start": {"vacant_O_site_in_the_perfect_film": {"its_metals_(and_how_many_O_each_has)": "W at 2.02 Å (6 O), In at 2.05 Å (5 O), In at 2.11 Å (7 O)", "Bader_charge_e": -1.23, "electron's_potential_energy_over_the_mean_at_O_eV": 0.16}, "hydrogen_is": "H on metal", "hydrogen": [{"nearest_O_Å": 2.461, "its_metals": "In at 1.80 Å (4 O), In at 2.31 Å (6 O)", "Bader_charge_e": -0.45}]}, "search": "36 relaxations at neighbouring places, 22 NEBs and 24 saddles", "hops": [{"hop": "from H on metal to a hydroxyl", "saddles_on_the_way": 1, "H_moves_Å": [3.2], "film's_change": {"furthest_move": "O by 0.57 Å", "move_over_0.5_Å": "1 O", "bonds_broken": "1 In–O", "bonds_made": "1 In–O"}, "saddle": {"its_unstable_mode_moves_most": "H", "hydrogen": [{"nearest_O_Å": 1.345, "next_O_Å": 2.93, "between_those_O_Å": 3.49, "nearest_O's_metals": "W at 1.93 Å (6 O), In at 2.21 Å (6 O), In at 2.36 Å (7 O)", "its_metals": "In at 1.82 Å (4 O)", "Bader_charge_e": 0.09}], "atoms_within_3.5_Å_of_the_moving_H_xyz": "H 0.00 0.00 0.00; O 0.85 -0.28 -1.00; In -1.30 0.39 1.21; In 2.36 0.79 0.21; O 0.55 -2.11 1.96; O 1.61 2.32 -0.90; W 1.62 -1.93 -1.64; O -2.83 1.34 -0.18; In 0.86 1.13 -2.90; O -0.64 2.38 -2.14; O -0.61 2.96 1.29; O 2.65 -0.44 1.91; O 0.11 -2.83 -1.69; O -2.35 -1.34 1.92", "imaginary_wavenumber_cm⁻¹": 796}, "end": {"hydrogen_is": "a hydroxyl", "hydrogen": [{"nearest_O_Å": 0.967, "next_O_Å": 2.33, "between_those_O_Å": 2.58, "nearest_O's_metals": "W at 2.09 Å (6 O), In at 2.33 Å (7 O), In at 2.40 Å (6 O)", "Bader_charge_e": 0.58}], "trapped_electrons": {"of_the_highest_filled_level": "In with 4 O has 29% (and gains 0.81 e), In with 6 O has 11% (and gains 0.27 e)", "closest_of_those_metals": "In–In at 3.14 Å, against 3.47 in the perfect film"}}, "end_over_the_start_eV": {"r²SCAN": 0.19, "HSE06": 0.24, "DD-PBE0": 0.26, "HISS": 0.51, "HSE06, relaxed": 0.26}, "barrier_eV": {"r²SCAN": 0.75, "HSE06": 0.72, "DD-PBE0": 0.73, "HISS": 0.82, "HSE06, relaxed": 0.72}, "barrier's_range_across_methods": {"eV": 0.1, "percent_of_their_mean": 13}, "zero-point_change_eV": -0.06, "rates": {"100 °C": {"prefactor_THz": 33.0, "log10_of_the_rate_per_second": {"r²SCAN": 3.4, "HSE06": 3.8, "DD-PBE0": 3.6, "HISS": 2.5, "HSE06, relaxed": 3.8}, "range_in_decades": 1.4, "H's_rate_over_D's": 2.4}, "250 °C": {"prefactor_THz": 19.0, "log10_of_the_rate_per_second": {"r²SCAN": 6.0, "HSE06": 6.4, "DD-PBE0": 6.2, "HISS": 5.4, "HSE06, relaxed": 6.3}, "range_in_decades": 1.0, "H's_rate_over_D's": 1.8}, "400 °C": {"prefactor_THz": 15.0, "log10_of_the_rate_per_second": {"r²SCAN": 7.6, "HSE06": 7.8, "DD-PBE0": 7.7, "HISS": 7.1, "HSE06, relaxed": 7.8}, "range_in_decades": 0.8, "H's_rate_over_D's": 1.6}}}, {"hop": "from H on metal to a hydroxyl", "saddles_on_the_way": 1, "H_moves_Å": [2.7], "film's_change": {"furthest_move": "In by 0.97 Å", "move_over_0.5_Å": "1 In and 1 O", "bonds_broken": "2 In–O", "bonds_made": "3 In–O"}, "saddle": {"its_unstable_mode_moves_most": "H", "hydrogen": [{"nearest_O_Å": 1.341, "next_O_Å": 2.68, "between_those_O_Å": 2.76, "nearest_O's_metals": "W at 1.86 Å (5 O), In at 2.34 Å (6 O)", "its_metals": "In at 1.83 Å (3 O)", "Bader_charge_e": 0.08}], "atoms_within_3.5_Å_of_the_moving_H_xyz": "H 0.00 0.00 0.00; O -0.26 1.31 0.11; In -0.95 -1.57 -0.01; W 1.05 2.09 1.18; O 2.35 0.91 0.90; O 1.84 0.56 -2.03; In 2.50 -0.97 -0.85; O -2.29 -0.49 1.60; O -2.49 -0.55 -1.33; In 0.29 2.10 -2.02; O 0.96 -2.07 -2.00; O 0.21 1.41 2.77; O 0.00 -1.98 2.67; O -0.39 0.65 -3.30", "imaginary_wavenumber_cm⁻¹": 1080}, "end": {"hydrogen_is": "a hydroxyl", "hydrogen": [{"nearest_O_Å": 0.971, "next_O_Å": 1.96, "between_those_O_Å": 2.93, "nearest_O's_metals": "W at 2.01 Å (5 O), In at 2.28 Å (6 O)", "Bader_charge_e": 0.58}], "trapped_electrons": {"of_the_highest_filled_level": "In with 3 O has 33% (and gains 0.91 e), In with 5 O has 7% (and gains 0.17 e)", "closest_of_those_metals": "In–In at 3.25 Å, against 3.47 in the perfect film"}}, "end_over_the_start_eV": {"r²SCAN": 0.35, "HSE06": 0.38, "DD-PBE0": 0.4, "HISS": 0.64, "HSE06, relaxed": 0.39}, "barrier_eV": {"r²SCAN": 1.01, "HSE06": 0.99, "DD-PBE0": 1.02, "HISS": 1.16, "HSE06, relaxed": 1.0}, "barrier's_range_across_methods": {"eV": 0.17, "percent_of_their_mean": 16}, "zero-point_change_eV": -0.06, "rates": {"100 °C": {"prefactor_THz": 80.0, "log10_of_the_rate_per_second": {"r²SCAN": 0.2, "HSE06": 0.5, "DD-PBE0": 0.2, "HISS": -1.8, "HSE06, relaxed": 0.4}, "range_in_decades": 2.3, "H's_rate_over_D's": 2.8}, "250 °C": {"prefactor_THz": 39.0, "log10_of_the_rate_per_second": {"r²SCAN": 3.8, "HSE06": 4.0, "DD-PBE0": 3.8, "HISS": 2.4, "HSE06, relaxed": 3.9}, "range_in_decades": 1.6, "H's_rate_over_D's": 1.9}, "400 °C": {"prefactor_THz": 29.0, "log10_of_the_rate_per_second": {"r²SCAN": 5.9, "HSE06": 6.0, "DD-PBE0": 5.9, "HISS": 4.8, "HSE06, relaxed": 6.0}, "range_in_decades": 1.3, "H's_rate_over_D's": 1.7}}}, {"hop": "from H on metal to a hydroxyl", "saddles_on_the_way": 1, "H_moves_Å": [2.5], "film's_change": {"furthest_move": "O by 0.49 Å", "bonds_broken": "1 In–O", "bonds_made": "2 In–O"}, "saddle": {"its_unstable_mode_moves_most": "H", "hydrogen": [{"nearest_O_Å": 1.376, "next_O_Å": 2.48, "between_those_O_Å": 3.41, "nearest_O's_metals": "W at 1.88 Å (5 O), In at 2.44 Å (6 O), In at 2.57 Å (6 O)", "its_metals": "In at 1.87 Å (4 O)", "Bader_charge_e": 0.08}], "atoms_within_3.5_Å_of_the_moving_H_xyz": "H 0.00 0.00 0.00; O 0.38 -1.17 0.62; In -1.36 1.27 -0.18; W 1.22 -0.14 1.96; O 0.66 0.49 -2.34; O -2.44 -0.52 0.59; O -0.35 0.52 2.57; O 2.55 0.35 0.69; In 2.14 1.52 -1.05; In -1.66 -2.39 1.14; O 2.07 -2.02 -1.39; W 1.41 -1.12 -2.93", "imaginary_wavenumber_cm⁻¹": 1206}, "end": {"hydrogen_is": "a hydroxyl", "hydrogen": [{"nearest_O_Å": 0.967, "next_O_Å": 2.4, "between_those_O_Å": 2.69, "nearest_O's_metals": "W at 2.09 Å (5 O), In at 2.38 Å (6 O), In at 2.39 Å (6 O)", "Bader_charge_e": 0.58}], "trapped_electrons": {"of_the_highest_filled_level": "In with 4 O has 31% (and gains 0.88 e), In with 6 O has 5% (and gains 0.10 e), W with 5 O has 5% (and gains 0.17 e)", "closest_of_those_metals": "In–In at 3.39 Å, against 3.47 in the perfect film"}}, "end_over_the_start_eV": {"r²SCAN": 0.28, "HSE06": 0.25, "DD-PBE0": 0.27, "HISS": 0.46, "HSE06, relaxed": 0.26}, "barrier_eV": {"r²SCAN": 1.23, "HSE06": 1.25, "DD-PBE0": 1.27, "HISS": 1.45, "HSE06, relaxed": 1.25}, "barrier's_range_across_methods": {"eV": 0.22, "percent_of_their_mean": 17}, "zero-point_change_eV": -0.06, "rates": {"100 °C": {"prefactor_THz": 180.0, "log10_of_the_rate_per_second": {"r²SCAN": -2.4, "HSE06": -2.6, "DD-PBE0": -2.9, "HISS": -5.3, "HSE06, relaxed": -2.6}, "range_in_decades": 2.9, "H's_rate_over_D's": 3.5}, "250 °C": {"prefactor_THz": 70.0, "log10_of_the_rate_per_second": {"r²SCAN": 2.0, "HSE06": 1.8, "DD-PBE0": 1.6, "HISS": -0.1, "HSE06, relaxed": 1.8}, "range_in_decades": 2.1, "H's_rate_over_D's": 2.1}, "400 °C": {"prefactor_THz": 49.0, "log10_of_the_rate_per_second": {"r²SCAN": 4.5, "HSE06": 4.3, "DD-PBE0": 4.2, "HISS": 2.8, "HSE06, relaxed": 4.3}, "range_in_decades": 1.6, "H's_rate_over_D's": 1.8}}}]}], "note_on_the_runs": "A run of rough relaxations has up to four, with the time of all and the steps of the longest.", "run_times": ["rough r²SCAN relaxations of a search, in our DFT code, 33 runs (165 atoms): 565 to 1,644 s each on 4 vCPUs (AMD EPYC, Intel Xeon).", "rough r²SCAN bands, with their saddles and descents, in our DFT code, 56 runs (165 atoms): 381 to 6,881 s each on 4 vCPUs (AMD EPYC, AMD EPYC 9755, Intel Xeon).", "r²SCAN saddle search and single point, in our DFT code, 3 runs (165 atoms): 319 to 368 s each on 8 vCPUs (AMD EPYC).", "single points in HSE06, DD-PBE0, HISS, with the search for lower states, in our DFT code, 6 runs (165 atoms): 46 to 62 s each on one H100.", "HSE06 saddle search and single point, in our DFT code, 3 runs (165 atoms): 46 to 49 s each on one H100.", "r²SCAN relaxation and single point, in our DFT code, 3 runs (165 atoms): 278 to 463 s each on 8 vCPUs (AMD EPYC, Intel Xeon).", "HSE06 relaxation and single point, in our DFT code, 3 runs (165 atoms): 26 to 37 s each on one H100.", "the whole cell's rough r²SCAN force constants, by finite differences, in our DFT code, 4 runs (165 atoms): 194 to 226 s each on one H100."]}